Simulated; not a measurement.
{"property": "wetting of a surface by a metal: the energies of its first pseudomorphic layers", "metal": "Pd", "substrate": "Ag(100)", "series": ["Whole layers on Ag(100), by the metal", "Whole layers of Pd, by the substrate"], "slab": "The slab was cut from the bulk crystal, and its lowest 2 atoms are held. Its cell has 9 atoms.", "method": "Plane-wave PAW DFT, with a dipole correction, a 17×17 k-mesh and 0.15 eV of Gaussian smearing, from which the energies are extrapolated to none. r²SCAN+rVV10 (cutoff 450 eV) chose the structures. PBEsol (420 eV), rev-vdW-DF2 (420 eV) and RPBE (420 eV) relaxed those again wherever they give a value, with no wider search. Each of these has its own lattice constant. In the DFT code each final energy had a search for lower electronic states with collinear spins, which doesn't try every magnetic order. There is no spin–orbit, zero-point or thermal term, and no vibrations were calculated. The free atom is in each method's lowest state, which needn't be the real atom's.", "search": "Each layer has one atom in the face's smallest cell. It was relaxed from each deep hollow of the best stack so far. Each method then relaxed the best again from a shifted start with no symmetry, while the other places may be saddles. The buried layer began as the first, with its atom and the substrate's top one swapped. The face's smallest cell allows nothing with a longer period, such as a slightly denser or looser layer, a dislocation, a ripple, or an alloy or antiferromagnetic order within a layer, any of which could lie lower. The clean face is unreconstructed too, which favours wetting where the real one reconstructs.", "definitions": "A layer's energy is the best stack's with it less the best without it, for each atom, over the unstrained bulk metal. If the first is negative, a whole layer is lower than large islands on this bare surface, so the metal wets it in equilibrium. If it's positive, this pseudomorphic layer alone doesn't wet.", "known_errors": "This method missed our own mark against measurements. In r²SCAN+rVV10 the first layer's sign gave the observed growth in 29 of 35 pairs, and wrongly said 'wets' in 1 and 'does not wet' in 5, while guessing that metals alone are wetted gets 29. Most of the latter misses are cobalt's. Real growth needn't be in equilibrium, and no nitride or carbide was among those pairs. On twelve of their own faces, metals' layers, which should be zero, were within 0.04 eV of it (about 1% of their cohesive energies). The smallest cell can hold a layer that isn't stable. Growing a stack layer by layer can miss a lower one. ", "doubts": ["Bulk Pd is magnetic in r²SCAN+rVV10 and RPBE, which the real metal isn't."], "layers'_energies_over_the_bulk_metal_eV": {"layer 1": {"r²SCAN+rVV10": 0.29, "PBEsol": 0.34, "rev-vdW-DF2": 0.31, "RPBE": 0.27}, "layer 2": {"r²SCAN+rVV10": 0.1, "PBEsol": 0.07, "rev-vdW-DF2": 0.07, "RPBE": 0.07}, "layer 3": {"r²SCAN+rVV10": 0.0, "PBEsol": 0.02, "rev-vdW-DF2": 0.02, "RPBE": 0.02}}, "agreement_on_the_sign": {"layer 1": "all 4 methods agree", "layer 2": "all 4 methods agree", "layer 3": "too close to tell, as a value is within 0.04 eV of zero"}, "first_layer's_change_of_the_surface_energy_J_per_m2": {"r²SCAN+rVV10": 0.56, "PBEsol": 0.66, "rev-vdW-DF2": 0.59, "RPBE": 0.49}, "first_layer's_binding_against_free_atoms_eV": {"r²SCAN+rVV10": 4.15, "PBEsol": 4.1, "rev-vdW-DF2": 3.71, "RPBE": 2.82}, "first_layer_buried_under_the_substrate's_top_layer_over_lying_on_it_eV": {"r²SCAN+rVV10": -0.46, "PBEsol": -0.46, "rev-vdW-DF2": -0.45, "RPBE": -0.42}, "free_atom's_unpaired_electrons": {"r²SCAN+rVV10": 0.0, "PBEsol": 0.0, "rev-vdW-DF2": 0.0, "RPBE": 0.0}, "bulk_metal_cohesive_energy_eV": {"r²SCAN+rVV10": 4.44, "PBEsol": 4.44, "rev-vdW-DF2": 4.02, "RPBE": 3.09}, "in_r²SCAN+rVV10": {"surface_cell_ang": [[2.883, 0.0], [0.0, 2.883]], "bulk_metal": "fcc, with a = 3.890 Å", "principal_strains_of_the_layers_percent": {"against its own fcc (100)": [4.8, 4.8]}, "clean_slab": {"work_function_eV": 4.29}, "with 1 layer": {"neighbours_beneath_from_the_first_layer_up": ["4 Ag at 2.78 Å, and straight above Ag at a depth of 3.91 Å"], "bader_charges_from_the_first_layer_up_e": [-0.12], "Hirshfeld_moments_from_the_first_layer_up_muB": [0.0], "top_layer's_d_band_centre_within_-10_to_8_eV_of_the_Fermi_level_eV": -1.4, "work_function_eV": 5.06, "atoms_ang": ["Ag 0.000 0.000 2.000", "Ag 1.441 1.441 4.038", "Ag 0.000 0.000 6.086", "Ag 1.441 1.441 8.133", "Ag 0.000 0.000 10.175", "Ag 1.441 1.441 12.217", "Ag 0.000 0.000 14.259", "Ag 1.441 1.441 16.295", "Ag 0.000 0.000 18.319", "Pd 1.441 1.441 20.204"]}, "with 2 layers": {"neighbours_beneath_from_the_first_layer_up": ["4 Ag at 2.79 Å, and straight above Ag at a depth of 3.93 Å", "4 Pd at 2.72 Å, and straight above Ag at a depth of 3.71 Å"], "bader_charges_from_the_first_layer_up_e": [-0.05, -0.03], "Hirshfeld_moments_from_the_first_layer_up_muB": [0.13, 0.2], "top_layer's_d_band_centre_within_-10_to_8_eV_of_the_Fermi_level_eV": -1.53, "work_function_eV": 5.12, "atoms_ang": ["Ag 0.000 0.000 2.000", "Ag 1.441 1.441 4.038", "Ag 0.000 0.000 6.086", "Ag 1.442 1.442 8.133", "Ag 0.000 0.000 10.175", "Ag 1.442 1.442 12.218", "Ag 0.001 0.001 14.261", "Ag 1.442 1.442 16.300", "Ag 0.001 0.001 18.319", "Pd 1.442 1.442 20.226", "Pd 2.884 2.884 22.025"]}, "with 3 layers": {"neighbours_beneath_from_the_first_layer_up": ["4 Ag at 2.80 Å, and straight above Ag at a depth of 3.94 Å", "4 Pd at 2.73 Å, and straight above Ag at a depth of 3.73 Å", "4 Pd at 2.70 Å, and straight above Pd at a depth of 3.59 Å"], "bader_charges_from_the_first_layer_up_e": [-0.09, 0.03, -0.03], "Hirshfeld_moments_from_the_first_layer_up_muB": [0.22, 0.37, 0.42], "top_layer's_d_band_centre_within_-10_to_8_eV_of_the_Fermi_level_eV": -1.71, "work_function_eV": 5.05, "atoms_ang": ["Ag 0.000 0.000 2.000", "Ag 1.441 1.441 4.038", "Ag 0.000 0.000 6.086", "Ag 1.441 1.441 8.131", "Ag 0.000 0.000 10.173", "Ag 1.441 1.441 12.213", "Ag 0.000 0.000 14.255", "Ag 1.441 1.441 16.292", "Ag 0.000 0.000 18.315", "Pd 1.441 1.441 20.234", "Pd 2.882 2.882 22.047", "Pd 4.324 4.324 23.821"]}, "with the buried layer": {"top_atoms_ang": ["Ag 0.000 0.000 14.256", "Ag 1.441 1.441 16.278", "Pd 0.000 0.000 18.193", "Ag 1.441 1.441 20.084"]}}, "run_times": ["r²SCAN+rVV10 relaxation of a bulk metal in the DFT code, 2 runs (1 atoms): 8 to 9 s each on 8 vCPUs (AMD EPYC).", "r²SCAN+rVV10 relaxation of a clean slab (9 atoms): 79 s on 16 vCPUs (AMD EPYC).", "r²SCAN+rVV10 relaxation of whole layers, with the search for lower states, in the DFT code, 4 runs (10 to 12 atoms): 106 to 422 s each on 8 vCPUs (AMD EPYC).", "r²SCAN+rVV10 relaxation of whole layers from a shifted start, with no symmetry, in the DFT code, 8 runs (10 to 12 atoms): 96 to 307 s each on 8 vCPUs (AMD EPYC).", "PBEsol relaxation of a bulk metal in the DFT code, 2 runs (1 atoms): 7 to 8 s each on 8 vCPUs (AMD EPYC).", "PBEsol relaxation of a clean slab (9 atoms): 8 s on 16 vCPUs (AMD EPYC).", "PBEsol relaxation of whole layers, with the search for lower states, in the DFT code, 4 runs (10 to 12 atoms): 91 to 196 s each on 8 vCPUs (AMD EPYC).", "PBEsol relaxation of whole layers from a shifted start, with no symmetry, in the DFT code, 4 runs (10 to 12 atoms): 56 to 244 s each on 8 vCPUs (AMD EPYC).", "rev-vdW-DF2 relaxation of a bulk metal in the DFT code, 2 runs (1 atoms): 6 to 9 s each on 8 vCPUs (AMD EPYC).", "rev-vdW-DF2 relaxation of a clean slab (9 atoms): 9 s on 16 vCPUs (AMD EPYC).", "rev-vdW-DF2 relaxation of whole layers, with the search for lower states, in the DFT code, 4 runs (10 to 12 atoms): 100 to 187 s each on 8 vCPUs (AMD EPYC, Intel Xeon).", "rev-vdW-DF2 relaxation of whole layers from a shifted start, with no symmetry, in the DFT code, 4 runs (10 to 12 atoms): 51 to 199 s each on 8 vCPUs (AMD EPYC).", "RPBE relaxation of a bulk metal in the DFT code, 2 runs (1 atoms): 8 to 12 s each on 8 vCPUs (AMD EPYC).", "RPBE relaxation of a clean slab (9 atoms): 9 s on 16 vCPUs (AMD EPYC).", "RPBE relaxation of whole layers, with the search for lower states, in the DFT code, 4 runs (10 to 12 atoms): 88 to 289 s each on 8 vCPUs (AMD EPYC, Intel Xeon).", "RPBE relaxation of whole layers from a shifted start, with no symmetry, in the DFT code, 4 runs (10 to 12 atoms): 69 to 181 s each on 8 vCPUs (AMD EPYC).", "r²SCAN+rVV10 single point of a clean slab, with the search for lower states, in the DFT code (9 atoms): 64 s on 16 vCPUs (AMD EPYC).", "r²SCAN+rVV10 states of a free atom in the DFT code (1 atoms): 108 s on 8 vCPUs (AMD EPYC).", "PBEsol single point of a clean slab, with the search for lower states, in the DFT code (9 atoms): 35 s on 16 vCPUs (AMD EPYC).", "PBEsol states of a free atom in the DFT code (1 atoms): 14 s on 8 vCPUs (AMD EPYC).", "rev-vdW-DF2 single point of a clean slab, with the search for lower states, in the DFT code (9 atoms): 39 s on 16 vCPUs (AMD EPYC).", "rev-vdW-DF2 states of a free atom in the DFT code (1 atoms): 28 s on 8 vCPUs (AMD EPYC).", "RPBE single point of a clean slab, with the search for lower states, in the DFT code (9 atoms): 39 s on 16 vCPUs (AMD EPYC).", "RPBE states of a free atom in the DFT code (1 atoms): 18 s on 8 vCPUs (AMD EPYC)."]}